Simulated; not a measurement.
{"series": "Pairs of N on a site of O with a defect on a site of Ga in β-Ga2O3, at the charge +2", "what_changes": "the partner", "about": "These values are gathered from the members' own records, and the series may have further members that aren't given here. A pair of members is compared in the methods that have both. The methods disagree on it if two put it in opposite orders, each by more than any stated margin, and it's otherwise too close to tell if one is within that margin. Signs are counted likewise. A percentage is null where the mean size is within the margin. Agreement between methods doesn't show that they're right.", "quantities": [{"quantity": "the relaxation volume with the Fermi level tied to the conduction band's edge, in Å³", "methods_and_checks": ["Plane-wave PAW DFT, from supercells' stresses, with each method on its own lattice. Against measurements, and as a share of their mean size, HSE06 missed the volumes of 12 dopants in Si, Ge, GaAs and diamond by 20% on average, the pressure shifts of 16 levels in Si, Ge, GaAs and InP by 19%, and the traceless dipoles of 6 defects in Si and diamond by 26%, with every clear sign right. Most of those levels' shifts are largely the band's own. No other host was checked, and so no oxide or nitride."], "members": [{"member": "Ge on a site of Ga", "note": "In the search this pair lay above its separated parts at every Fermi level, so it isn't bound, and would last only while they can't move.", "HSE06": 16.5, "DD-r²SCAN": 16.1, "r²SCAN": 16.2}, {"member": "Hf on a site of Ga", "note": "In the search this pair lay above its separated parts at every Fermi level, so it isn't bound, and would last only while they can't move.", "HSE06": 25.8, "DD-r²SCAN": 25.4, "r²SCAN": 25.0}, {"member": "Li on a site of Ga", "HSE06": 19.3, "DD-r²SCAN": 18.2, "r²SCAN": 18.2}, {"member": "Sn on a site of Ga", "note": "In the search this pair lay above its separated parts at every Fermi level, so it isn't bound, and would last only while they can't move.", "HSE06": 24.7, "DD-r²SCAN": 24.2, "r²SCAN": 24.4}, {"member": "Ti on a site of Ga", "note": "In the search this pair lay above its separated parts at every Fermi level, so it isn't bound, and would last only while they can't move.", "HSE06": 19.8, "DD-r²SCAN": 19.6, "r²SCAN": 19.6}, {"member": "Zr on a site of Ga", "note": "In the search this pair lay above its separated parts at every Fermi level, so it isn't bound, and would last only while they can't move.", "HSE06": 25.8, "DD-r²SCAN": 25.5, "r²SCAN": 25.2}], "agreement": {"margin": 0.7, "all methods": {"on_each_member's_sign": {"agree": 6, "disagree": 0}, "on_each_pair's_order": {"agree": 12, "disagree": 0, "too_close_to_tell": 3}}, "DD-r²SCAN against HSE06": {"on_each_member's_sign": {"agree": 6, "disagree": 0}, "on_each_pair's_order": {"agree": 13, "disagree": 0, "too_close_to_tell": 2}, "mean_difference": -0.483, "mean_absolute_difference_as_percent_of_the_mean_size": 2.2, "mean_absolute_difference_in_changes_between_members_as_percent_of_their_mean_size": 7.2}, "r²SCAN against HSE06": {"on_each_member's_sign": {"agree": 6, "disagree": 0}, "on_each_pair's_order": {"agree": 12, "disagree": 0, "too_close_to_tell": 3}, "mean_difference": -0.55, "mean_absolute_difference_as_percent_of_the_mean_size": 2.5, "mean_absolute_difference_in_changes_between_members_as_percent_of_their_mean_size": 8.9}}}]}